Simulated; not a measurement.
{"material": "Pm-3m Fe₄N(110) on P-43m Cu₃NbSe₄(110)", "family": "metals on semiconductors and insulators", "design": {"substrate": "Cu3NbSe4", "film": "Fe4N", "fit": 1}, "method": "One abrupt interface between two stoichiometric slabs in vacuum, at 0 K, with the film strained to the substrate. Indices are on the axes of each space group's standard setting. Each crystal was relaxed beforehand in r²SCAN+rVV10 in VASP. The learned potential PET-MAD ranked its faces and endings, and with D3 chose the arrangement, and but for magnetic metals and some other magnets set the film's thinning and inner displacements and each slab's far face, which DFT holds as they are. r²SCAN+rVV10 in our DFT code (PAW, 480 eV, dipole correction) relaxed up to 6 Å on each side of the interface, and the same atoms of each slab alone, for up to three pairs of endings. The values are those of the pair with the highest work of separation less the cost of its two cuts, which is the potential's less what the bare slabs gain in DFT. Band edges are those of the unstrained bulk crystals in HSE06, plus any spin–orbit shift from r²SCAN in VASP, lined up by the atoms' potentials in each slab's middle, and followed to the interface along any field there.", "check_against_measurements": {"summary": "The barriers were compared with published measurements on 249 pairs, whatever face was measured and with a pair's two barriers related by its measured gap, and were 0.45 eV off for electrons and 0.53 for holes (root mean square), with the largest misses on wide gaps. Their differences between two substrates under one metal beat predicting none, though for electrons only narrowly without the gaps of over 5 eV, but those between two metals on one substrate didn't: they were 0.44 eV off against 0.38, though 70% of those measured at 0.2 eV or more had the right sign. The works were compared with those of 62 pairs, mostly from liquid drops on ceramics or glass and then raised by 28% (the median by which the solid metals' calculated surface energies exceed their liquids' measured surface tensions), and were 0.76 J/m² too high on average, most of all on nitrides, SiC and diamond, and their differences were worse than predicting none (1.04 against 0.54 J/m²). The dipole is unchecked. Where two metals' barriers were calculated to differ by 0.65 eV or more, the measured difference was typically a third of that, so a ranking of metals is the calculation's, and may not hold in real contacts. The 25 electron barriers that were calculated at 0.6 eV or less, with 1.5 eV or more for holes, were 0.5 eV too low on average. About a fifth of the library was added after this comparison: most of its magnets, ordered alloys and semimetals, every crystal of over 24 atoms, and those with Pr, Nd or a noble gas. Eleven electron barriers with those metals, seven of them Cr's, were then 0.77 eV off, or 0.43 without Cr on BN, which was 2.2 eV too low. Three more were stopped unfinished.", "properties": {"electron barrier": {"bar": "missed, with an error in a change of substrate of 0.63 eV, against a bar of 0.40 and 1.31 for predicting no change", "least_change_taken_as_resolved": "0.65 eV"}, "hole barrier": {"bar": "missed, with an error in a change of substrate of 0.80 eV, against a bar of 0.40 and 1.71 for predicting no change", "least_change_taken_as_resolved": "0.8 eV"}}, "failed": {"a barrier's change between two metals on one substrate": "an error of 0.44 eV, against a bar of 0.40 and 0.38 for predicting no change", "work of separation": "an error in a change of 1.04 J/m², against a bar of 0.45 and 0.54 for predicting no change"}}, "warnings": ["r²SCAN often makes a magnetic metal's moments too large, as it may Fe₄N's.", "Nothing tests how far the two crystals would react in time, or whether this interface could be grown. Other faces, endings or oxygen contents can give very different values."], "caution": "Some of these results are doubtful; see the notes after them.", "substrate": {"formula": "Cu3NbSe4", "space_group": "P-43m", "lattice_lengths_A": [5.622, 5.622, 5.622], "face": "(110)", "cells_in_the_ending": 1, "outer_planes_before_relaxing": "CuSe, CuNbSe₂ at 2.0 Å (the cut goes through a plane of Cu₂Se₂, and leaves it partly filled, with CuSe)", "on_the_relaxed_bare_face": "each element's outermost atom lies at a depth of 0.0 Å for Se, 1.8 Å for Nb and 2.0 Å for Cu", "hse06_gap_eV": 2.15, "r2scan_rvv10_gap_without_spin_orbit_coupling_eV": 1.51, "spin_orbit_coupling_included": true, "bare_ionisation_energy_eV": 7.1, "bare_electron_affinity_eV": 4.95}, "film": {"formula": "Fe4N", "space_group": "Pm-3m", "lattice_lengths_A": [3.789, 3.789, 3.789], "face": "(110)", "cells_in_the_ending": 1, "outer_planes_before_relaxing": "Fe₂, Fe₂N at 1.3 Å, Fe₂ at 2.7 Å", "on_the_relaxed_bare_face": "each element's outermost atom lies at a depth of 0.0 Å for Fe and 1.0 Å for N", "note": "The lattice lengths are the unstrained crystal's, and the bare levels the strained film's.", "bare_work_function_eV": 4.15}, "fit": "2 cells of Fe₄N(110) on 1 of Cu₃NbSe₄(110), with [1-10] along [001], in 44.7 Å² and 98 atoms; the film is strained by +4.9% and +4.9% in the plane and −5.4% along its normal", "values": {"electron_barrier_eV": 0.67, "hole_barrier_eV": 1.48, "work_of_separation_J_per_m2": 1.65, "shortest_distance_across_A": 2.43, "interface_dipole_eV": -1.47}, "standard_errors": {}, "definitions": {"electron_barrier_eV": "The substrate's conduction edge less the Fermi level.", "hole_barrier_eV": "The Fermi level less the substrate's valence edge.", "work_of_separation_J_per_m2": "The energy to part the interface into two relaxed slabs, with the film still strained.", "shortest_distance_across_A": "The shortest distance between an atom of the substrate and one of the film.", "interface_dipole_eV": "How far joining raises the film's levels against the substrate's, from where a common vacuum level puts them."}, "search": ["the learned potential PET-MAD, with D3's dispersion, relaxed 32 placings of 3 pairs of endings, and has a work of separation of 3.16 J/m² for this one", "Cu₃NbSe₄ ends, before relaxing and in one cell of its face, in CuSe, CuNbSe₂ at 2.0 Å (the cut goes through a plane of Cu₂Se₂, and leaves it partly filled, with CuSe)", "Fe₄N ends, before relaxing and in one cell of its face, in Fe₂, Fe₂N at 1.3 Å, Fe₂ at 2.7 Å", "the potential has no spin, and was given Cr in place of Fe", "in the search, magnetic Fe₄N kept its bulk's structure throughout"], "other_endings": ["in the same DFT with Fe₄N ending in Fe, Fe₂N at 1.3 Å, Fe₂ at 2.7 Å (the cut goes through a plane of Fe₂, and leaves it partly filled, with Fe), which ranks 0.21 J/m² behind: electron barrier 1.10 eV, hole barrier 1.05 eV, dipole −2.22 eV and work of separation 1.80 J/m², with a bare work function of 3.84 eV for Fe₄N and N–Cu nearest across (its joined cell's furthest atom, of Se, moved 3.95 Å; less sure, for a rearranged joined cell, a rearranged bare slab and the start of a reaction or of mixing)", "in the same DFT with Fe₄N ending in Fe₂N, Fe₂ at 1.3 Å, Fe₂N at 2.7 Å, which ranks 0.65 J/m² behind: electron barrier 0.75 eV, hole barrier 1.40 eV, dipole −1.67 eV and work of separation 1.22 J/m², with a bare work function of 4.03 eV for Fe₄N and N–Cu nearest across (its joined cell's furthest atom, of Cu, moved 2.56 Å; less sure, for a rearranged joined cell, a rearranged bare slab and the start of a reaction or of mixing)"], "bonding": "shortest distance across 2.43 Å (Fe–Se, the film's atom first); contacts within 1.17 times their covalent radii and 0.7 Å of both atoms' shortest: Fe–Se 20.1 per nm² at 2.43–2.93 Å, Fe–Cu 17.9 per nm² at 2.48–2.87 Å, Fe–Nb 4.5 per nm² at 2.67–2.83 Å", "magnetism": ["bulk Fe₄N is ferromagnetic, with 2.7 to 3.1 µB on Fe and 10.9 µB for each formula unit, which came lowest from 6 collinear starts in VASP's r²SCAN before it was relaxed, by 132 meV for each magnetic atom; longer and non-collinear orders weren't tried, and the real crystal's may differ", "in our DFT code's spheres, which differ from VASP's, its magnetic atoms nearest the interface have 2.7 to 2.9 µB on Fe, against 2.8 µB on Fe at the bare face; inside the slab they have 2.5 to 3.1 µB on Fe", "with spins started as in the bulk, the joined cell has 112.0 µB, and its parts 114.1"], "moments_of_the_structures_atoms_bohr_magnetons": [0.0, 0.0, 0.0, 0.0, 0.0, 0.0, -0.0, 0.0, 0.0, -0.0, 0.0, 0.0, 0.0, 0.0, 0.0, 0.0, 0.0, 0.0, 0.0, 0.0, 0.0, -0.0, 0.0, 0.0, 0.0, -0.0, -0.0, 0.0, 0.0, 0.0, -0.0, 0.0, 0.0, 0.0, -0.0, 0.01, 0.0, -0.0, -0.0, 0.0, 0.0, -0.0, 0.01, -0.29, 0.04, 0.03, 0.05, 0.03, 3.21, 2.72, 0.07, 2.56, 2.56, 3.12, 2.7, 0.08, 2.51, 2.51, 3.11, 2.64, 0.06, 2.51, 2.5, 3.11, 2.64, 0.06, 2.52, 2.52, 2.94, 2.65, 0.08, 2.94, 2.68, 3.21, 2.72, 0.08, 2.56, 2.56, 3.12, 2.7, 0.08, 2.5, 2.5, 3.11, 2.65, 0.06, 2.5, 2.5, 3.11, 2.59, 0.06, 2.52, 2.51, 2.9, 2.75, 0.06, 2.84, 2.7], "structure": {"cell_A": [[5.622, 0.0, 0.0], [0.0, 7.951, 0.0], [0.0, 0.0, 50.4]], "symbols": "Se Cu Cu Nb Se Se Se Cu Cu Se Cu Nb Se Se Se Cu Cu Se Cu Nb Se Se Se Cu Cu Se Cu Nb Se Se Se Cu Cu Se Cu Nb Se Se Se Cu Cu Se Cu Nb Se Se Cu Se Fe Fe N Fe Fe Fe Fe N Fe Fe Fe Fe N Fe Fe Fe Fe N Fe Fe Fe Fe N Fe Fe Fe Fe N Fe Fe Fe Fe N Fe Fe Fe Fe N Fe Fe Fe Fe N Fe Fe Fe Fe N Fe Fe", "substrate_atoms": 48, "positions_from_the_learned_potential_A": [[4.3, 0.24, 7.57], [3.05, 2.12, 8.06], [0.01, 0.03, 9.58], [2.81, 7.94, 9.54], [1.38, 2.06, 9.68], [1.4, 6.0, 9.54], [4.23, 3.98, 11.55], [2.76, 5.95, 11.53], [2.85, 1.96, 11.6], [4.21, 7.91, 11.55], [0.0, 3.98, 13.55], [2.81, 3.98, 13.55], [1.4, 5.98, 13.55], [1.4, 1.98, 13.55], [4.23, 0.0, 15.52], [2.81, 1.99, 15.54], [2.81, 5.96, 15.54], [4.23, 3.98, 15.55], [0.0, 0.0, 17.52], [2.81, 0.0, 17.52], [1.4, 2.0, 17.52], [1.4, 5.95, 17.52], [4.23, 3.98, 19.5], [2.81, 5.96, 19.51], [2.81, 1.99, 19.51], [4.23, 0.0, 19.52], [0.0, 3.98, 21.5], [2.81, 3.98, 21.5], [1.4, 5.98, 21.5], [1.4, 1.98, 21.5], [4.23, 0.0, 23.47], [2.81, 1.99, 23.49], [2.81, 5.96, 23.49], [4.23, 3.98, 23.5], [0.0, 0.0, 25.47], [2.81, 0.0, 25.47], [1.4, 2.0, 25.47], [1.4, 5.95, 25.47], [3.99, 3.98, 27.44], [2.8, 5.97, 27.39], [2.78, 1.97, 27.43], [4.32, 7.95, 27.5], [4.82, 5.73, 29.07], [2.56, 3.89, 29.67], [1.71, 6.33, 29.5], [1.86, 1.4, 29.55], [4.61, 7.86, 30.27], [4.97, 3.64, 30.43], [4.71, 7.8, 42.83], [1.9, 7.8, 42.83], [1.9, 1.84, 42.83], [0.49, 1.84, 41.57], [3.31, 1.84, 41.57], [1.9, 7.8, 40.3], [4.71, 7.8, 40.3], [4.71, 1.84, 40.3], [3.31, 1.84, 39.03], [0.49, 1.84, 39.03], [4.71, 7.8, 37.76], [1.9, 7.8, 37.76], [1.9, 1.84, 37.76], [0.49, 1.84, 36.5], [3.31, 1.84, 36.5], [1.9, 7.8, 35.23], [4.71, 7.8, 35.23], [4.71, 1.84, 35.23], [3.31, 1.84, 33.96], [0.49, 1.84, 33.96], [4.71, 7.8, 32.69], [1.9, 7.8, 32.69], [1.9, 1.84, 32.69], [0.49, 1.84, 31.43], [3.31, 1.84, 31.43], [4.71, 3.83, 42.83], [1.9, 3.83, 42.83], [1.9, 5.82, 42.83], [0.49, 5.82, 41.57], [3.31, 5.82, 41.57], [1.9, 3.83, 40.3], [4.71, 3.83, 40.3], [4.71, 5.82, 40.3], [3.31, 5.82, 39.03], [0.49, 5.82, 39.03], [4.71, 3.83, 37.76], [1.9, 3.83, 37.76], [1.9, 5.82, 37.76], [0.49, 5.82, 36.5], [3.31, 5.82, 36.5], [1.9, 3.83, 35.23], [4.71, 3.83, 35.23], [4.71, 5.82, 35.23], [3.31, 5.82, 33.96], [0.49, 5.82, 33.96], [4.71, 3.83, 32.69], [1.9, 3.83, 32.69], [1.9, 5.82, 32.69], [0.49, 5.82, 31.43], [3.31, 5.82, 31.43]], "relaxed_positions_A": [[4.3, 0.24, 7.57], [3.05, 2.12, 8.06], [0.01, 0.03, 9.58], [2.81, 7.94, 9.54], [1.38, 2.06, 9.68], [1.4, 6.0, 9.54], [4.23, 3.98, 11.55], [2.76, 5.95, 11.53], [2.85, 1.96, 11.6], [4.21, 7.91, 11.55], [0.0, 3.98, 13.55], [2.81, 3.98, 13.55], [1.4, 5.98, 13.55], [1.4, 1.98, 13.55], [4.23, 0.0, 15.52], [2.81, 1.99, 15.54], [2.81, 5.96, 15.54], [4.23, 3.98, 15.55], [0.0, 0.0, 17.52], [2.81, 0.0, 17.52], [1.4, 2.0, 17.52], [1.4, 5.95, 17.52], [4.23, 3.98, 19.5], [2.81, 5.96, 19.51], [2.81, 1.99, 19.51], [4.23, 0.0, 19.52], [0.0, 3.98, 21.5], [2.81, 3.98, 21.5], [1.4, 5.98, 21.5], [1.4, 1.98, 21.5], [4.23, 0.0, 23.47], [2.81, 1.99, 23.49], [2.81, 5.96, 23.49], [4.23, 3.98, 23.5], [0.0, 0.0, 25.47], [2.81, 0.0, 25.47], [1.4, 2.0, 25.47], [1.4, 5.95, 25.47], [4.13, 4.0, 27.46], [2.76, 5.95, 27.47], [2.82, 1.96, 27.46], [4.27, 7.94, 27.47], [4.55, 6.09, 29.34], [2.66, 3.9, 29.47], [1.41, 6.1, 29.5], [1.72, 1.57, 29.59], [3.3, 7.76, 30.72], [4.82, 3.64, 30.78], [4.26, 7.73, 43.07], [1.45, 7.73, 43.07], [1.45, 1.77, 43.07], [0.04, 1.77, 41.8], [2.86, 1.77, 41.8], [1.45, 7.73, 40.54], [4.26, 7.73, 40.54], [4.26, 1.77, 40.54], [2.86, 1.77, 39.27], [0.04, 1.77, 39.27], [4.26, 7.73, 38.0], [1.45, 7.73, 38.0], [1.45, 1.77, 38.0], [0.04, 1.77, 36.73], [2.86, 1.77, 36.73], [1.44, 7.73, 35.47], [4.27, 7.73, 35.52], [4.25, 1.77, 35.47], [2.83, 1.78, 34.19], [0.05, 1.76, 34.19], [4.15, 7.72, 33.05], [1.57, 7.72, 33.01], [1.43, 1.76, 32.86], [-0.22, 1.3, 31.77], [2.99, 2.21, 31.72], [4.26, 3.76, 43.07], [1.45, 3.76, 43.07], [1.45, 5.74, 43.07], [0.04, 5.74, 41.8], [2.86, 5.74, 41.8], [1.45, 3.76, 40.54], [4.26, 3.76, 40.54], [4.26, 5.74, 40.54], [2.86, 5.74, 39.27], [0.04, 5.74, 39.27], [4.26, 3.76, 38.0], [1.45, 3.76, 38.0], [1.45, 5.74, 38.0], [0.04, 5.74, 36.73], [2.86, 5.74, 36.73], [1.47, 3.76, 35.46], [4.26, 3.76, 35.53], [4.26, 5.74, 35.46], [2.85, 5.73, 34.18], [0.06, 5.76, 34.2], [4.28, 3.78, 33.14], [1.34, 3.76, 33.0], [1.44, 5.75, 32.84], [-0.27, 6.12, 31.77], [3.01, 5.39, 31.64]], "largest_force_eV_per_A": 0.06}, "notes_on_the_results": {"known_limit": "No atom of Cu₃NbSe₄ moved so far in the joined cell, so that slab may have rearranged differently there, or not at all. Against measurements of liquid metals on crystals with a gap, this method's works of separation did worse than predicting no change. They are those of ideal, clean faces, and can be many times the measured ones, above all on diamond, SiC and nitrides.", "warnings": ["Cu₃NbSe₄'s bare levels, and so the dipole, are those of its partly filled plane, and may be far from a real surface's. So may the line-up, where the crystals hardly bond.", "The joined cell has rearranged, moving an atom of Cu in Cu₃NbSe₄ by 2.4 Å, and another search could end elsewhere.", "Alone, the slab of Cu₃NbSe₄ has rearranged, moving an atom of Cu by 3.9 Å, much as in the joined cell. Its bare levels are that slab's, and the work is measured against it."]}, "run_times": ["structure search with the learned potential PET-MAD and D3 (98 atoms): 219 s on 16 vCPUs (AMD EPYC).", "r²SCAN+rVV10 potentials and edges of a bulk crystal in our DFT code (8 atoms): 6 s on 16 vCPUs (AMD EPYC).", "HSE06 band edges of a bulk crystal in our DFT code (8 atoms): 23 s on 16 vCPUs (AMD EPYC).", "r²SCAN+rVV10 relaxation of a slab in our DFT code, 9 runs (48 to 98 atoms): 52 to 3,730 s each on 16 vCPUs (AMD EPYC, Intel Xeon).", "r²SCAN+rVV10 single point of a slab in our DFT code, 3 runs (98 atoms): 409 to 595 s each on 60 vCPUs (AMD EPYC).", "r²SCAN+rVV10 single point of a slab in our DFT code, 4 runs (48 to 50 atoms): 71 to 129 s each on 16 vCPUs (AMD EPYC)."]}